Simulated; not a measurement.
{"series": "Wet etching by F⁻, with 3 further water molecules: [M(OH)₃–NH₂]⁻", "what_changes": "the element M", "about": "These values are gathered from the members' own records, and the series may have further members that aren't given here. A pair of members is compared in the methods that have both. The methods disagree on it if two put it in opposite orders, each by more than any stated margin, and it's otherwise too close to tell if one is within that margin. Signs are counted likewise. A percentage is null where the mean size is within the margin. Agreement between methods doesn't show that they're right.", "quantities": [{"quantity": "the free-energy barrier at 25 °C, in kJ/mol, as the largest rise from the separate reactants, their complex or an intermediate", "methods_and_checks": ["Each cluster is a free molecule, whose name gives the bond that breaks after a dash, or as atoms 1 and 2 of its SMILES, and one step's rate isn't a film's etch rate. The functionals' values are def2-TZVPD single points by PySCF 2.15.1, in SMD water unless another continuum is named, on B3LYP-D4's structures, which a learned potential proposed, and with B3LYP-D4's vibrations. Any CCSD(T) is Psi4 1.11's DLPNO, with MP2's correction to the basis limit and ωB97M-V's solvation. The separate reactants are the cluster alone, and the etchant with its waters, each at 1 mol/L but for water, which is pure. Every method's barrier is along the path whose top is the lowest found by ωB97M-V, though it may start from a minimum beside that path, and every method's highest free energy is on that same path, which needn't be the lowest by the other methods. These calculations missed their check against measurements. ωB97M-V's barriers are 13 kJ/mol (17%) off on average for molecules in water, and order 49 of 53 clearly different pairs rightly, but its differences are about as far off as the measured ones are large. Against films' etch rates it's 27 kJ/mol (30%) off for Si, Ge and their compounds, and 44 (54%) too low for metals' oxides. It orders only 24 of 35 clear pairs of films rightly, and wrongly makes nitride faster than silica in dilute HF, and Ge slower than Si in H₂O₂.", "A metal starts with at most four neighbours here, fewer than it has in many solids, and so may react far more easily than its film. Its levels include its uptake of water, which is taken to be fast, so they aren't like for like with a nonmetal's. It can take up only the case's own few waters, which it shares with any second metal, so it may still have too few."], "members": [{"member": "[Al(OH)₃–NH₂]⁻", "note": "Binding first. Its record lists a doubt.", "ωB97M-V": 38.7, "PBE0-D3(BJ)": 47.8, "r²SCAN-D4": 39.4, "LC-ωPBE-D3(BJ)": 42.9, "CCSD(T)": 44.8, "ωB97M-V in C-PCM": 53.2}, {"member": "[Ga(OH)₃–NH₂]⁻", "note": "Binding first. Its record lists a doubt.", "ωB97M-V": 39.8, "PBE0-D3(BJ)": 52.6, "r²SCAN-D4": 31.2, "LC-ωPBE-D3(BJ)": 54.1, "CCSD(T)": 65.3, "ωB97M-V in C-PCM": 57.1}, {"member": "[In(OH)₃–NH₂]⁻", "note": "Binding first. Its record lists a doubt.", "ωB97M-V": 26.7, "PBE0-D3(BJ)": 31.6, "r²SCAN-D4": 27.2, "LC-ωPBE-D3(BJ)": 28.4, "CCSD(T)": 25.7, "ωB97M-V in C-PCM": 22.1}], "agreement": {"margin": 4.0, "all methods": {"on_each_member's_sign": {"agree": 3, "disagree": 0}, "on_each_pair's_order": {"agree": 1, "disagree": 1, "too_close_to_tell": 1}}, "PBE0-D3(BJ) against ωB97M-V": {"on_each_member's_sign": {"agree": 3, "disagree": 0}, "on_each_pair's_order": {"agree": 2, "disagree": 0, "too_close_to_tell": 1}, "mean_difference": 8.93, "mean_absolute_difference_as_percent_of_the_mean_size": 25.5, "mean_absolute_difference_in_changes_between_members_as_percent_of_their_mean_size": 60.3}, "r²SCAN-D4 against ωB97M-V": {"on_each_member's_sign": {"agree": 3, "disagree": 0}, "on_each_pair's_order": {"agree": 1, "disagree": 0, "too_close_to_tell": 2}, "mean_difference": -2.47, "mean_absolute_difference_as_percent_of_the_mean_size": 9.3, "mean_absolute_difference_in_changes_between_members_as_percent_of_their_mean_size": 71.0}, "LC-ωPBE-D3(BJ) against ωB97M-V": {"on_each_member's_sign": {"agree": 3, "disagree": 0}, "on_each_pair's_order": {"agree": 2, "disagree": 0, "too_close_to_tell": 1}, "mean_difference": 6.73, "mean_absolute_difference_as_percent_of_the_mean_size": 19.2, "mean_absolute_difference_in_changes_between_members_as_percent_of_their_mean_size": 96.2}, "CCSD(T) against ωB97M-V": {"on_each_member's_sign": {"agree": 3, "disagree": 0}, "on_each_pair's_order": {"agree": 2, "disagree": 0, "too_close_to_tell": 1}, "mean_difference": 10.2, "mean_absolute_difference_as_percent_of_the_mean_size": 31.0, "mean_absolute_difference_in_changes_between_members_as_percent_of_their_mean_size": 202.3}, "ωB97M-V in C-PCM against ωB97M-V": {"on_each_member's_sign": {"agree": 3, "disagree": 0}, "on_each_pair's_order": {"agree": 2, "disagree": 0, "too_close_to_tell": 1}, "mean_difference": 9.07, "mean_absolute_difference_as_percent_of_the_mean_size": 34.6, "mean_absolute_difference_in_changes_between_members_as_percent_of_their_mean_size": 167.2}}}, {"quantity": "the path's highest free energy above the separate reactants at 25 °C, in kJ/mol", "methods_and_checks": ["Each cluster is a free molecule, whose name gives the bond that breaks after a dash, or as atoms 1 and 2 of its SMILES, and one step's rate isn't a film's etch rate. The functionals' values are def2-TZVPD single points by PySCF 2.15.1, in SMD water unless another continuum is named, on B3LYP-D4's structures, which a learned potential proposed, and with B3LYP-D4's vibrations. Any CCSD(T) is Psi4 1.11's DLPNO, with MP2's correction to the basis limit and ωB97M-V's solvation. The separate reactants are the cluster alone, and the etchant with its waters, each at 1 mol/L but for water, which is pure. Every method's barrier is along the path whose top is the lowest found by ωB97M-V, though it may start from a minimum beside that path, and every method's highest free energy is on that same path, which needn't be the lowest by the other methods. These calculations missed their check against measurements. ωB97M-V's barriers are 13 kJ/mol (17%) off on average for molecules in water, and order 49 of 53 clearly different pairs rightly, but its differences are about as far off as the measured ones are large. Against films' etch rates it's 27 kJ/mol (30%) off for Si, Ge and their compounds, and 44 (54%) too low for metals' oxides. It orders only 24 of 35 clear pairs of films rightly, and wrongly makes nitride faster than silica in dilute HF, and Ge slower than Si in H₂O₂.", "A metal starts with at most four neighbours here, fewer than it has in many solids, and so may react far more easily than its film. Its levels include its uptake of water, which is taken to be fast, so they aren't like for like with a nonmetal's. It can take up only the case's own few waters, which it shares with any second metal, so it may still have too few."], "members": [{"member": "[Al(OH)₃–NH₂]⁻", "ωB97M-V": 28.9, "PBE0-D3(BJ)": 39.5, "r²SCAN-D4": 20.1, "LC-ωPBE-D3(BJ)": 36.3, "CCSD(T)": 40.1, "ωB97M-V in C-PCM": 48.1}, {"member": "[Ga(OH)₃–NH₂]⁻", "ωB97M-V": 39.8, "PBE0-D3(BJ)": 52.6, "r²SCAN-D4": 28.6, "LC-ωPBE-D3(BJ)": 54.1, "CCSD(T)": 65.3, "ωB97M-V in C-PCM": 57.1}, {"member": "[In(OH)₃–NH₂]⁻", "ωB97M-V": 3.4, "PBE0-D3(BJ)": 16.1, "r²SCAN-D4": -8.3, "LC-ωPBE-D3(BJ)": 14.2, "CCSD(T)": 12.0, "ωB97M-V in C-PCM": 5.5}], "agreement": {"margin": 4.0, "all methods": {"on_each_member's_sign": {"agree": 2, "disagree": 1}, "on_each_pair's_order": {"agree": 3, "disagree": 0}}, "PBE0-D3(BJ) against ωB97M-V": {"on_each_member's_sign": {"agree": 2, "disagree": 0, "too_close_to_tell": 1}, "on_each_pair's_order": {"agree": 3, "disagree": 0}, "mean_difference": 12.0, "mean_absolute_difference_as_percent_of_the_mean_size": 50.1, "mean_absolute_difference_in_changes_between_members_as_percent_of_their_mean_size": 6.0}, "r²SCAN-D4 against ωB97M-V": {"on_each_member's_sign": {"agree": 2, "disagree": 0, "too_close_to_tell": 1}, "on_each_pair's_order": {"agree": 3, "disagree": 0}, "mean_difference": -10.6, "mean_absolute_difference_as_percent_of_the_mean_size": 44.0, "mean_absolute_difference_in_changes_between_members_as_percent_of_their_mean_size": 8.0}, "LC-ωPBE-D3(BJ) against ωB97M-V": {"on_each_member's_sign": {"agree": 2, "disagree": 0, "too_close_to_tell": 1}, "on_each_pair's_order": {"agree": 3, "disagree": 0}, "mean_difference": 10.8, "mean_absolute_difference_as_percent_of_the_mean_size": 45.1, "mean_absolute_difference_in_changes_between_members_as_percent_of_their_mean_size": 19.0}, "CCSD(T) against ωB97M-V": {"on_each_member's_sign": {"agree": 2, "disagree": 0, "too_close_to_tell": 1}, "on_each_pair's_order": {"agree": 3, "disagree": 0}, "mean_difference": 15.1, "mean_absolute_difference_as_percent_of_the_mean_size": 62.8, "mean_absolute_difference_in_changes_between_members_as_percent_of_their_mean_size": 46.4}, "ωB97M-V in C-PCM against ωB97M-V": {"on_each_member's_sign": {"agree": 2, "disagree": 0, "too_close_to_tell": 1}, "on_each_pair's_order": {"agree": 3, "disagree": 0}, "mean_difference": 12.9, "mean_absolute_difference_as_percent_of_the_mean_size": 53.5, "mean_absolute_difference_in_changes_between_members_as_percent_of_their_mean_size": 47.0}}}]}